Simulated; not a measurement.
{"material": "Im-3 IrP₃(100) on I4₁/amd BaCu₂O₂(001)", "family": "junctions of semiconductors and insulators", "design": {"substrate": "BaCu2O2", "film": "IrP3", "fit": 1}, "method": "One abrupt interface between two stoichiometric slabs in vacuum, at 0 K, with the film strained to the substrate. Indices are on the axes of each space group's standard setting. Each crystal was relaxed beforehand in r²SCAN+rVV10 in VASP. The learned potential PET-MAD ranked its faces and endings, and with D3 chose the arrangement, and but for magnetic metals and some other magnets set the film's thinning and inner displacements and each slab's far face, which DFT holds as they are. r²SCAN+rVV10 in our DFT code (PAW, 480 eV, dipole correction) relaxed up to 6 Å on each side of the interface, and the same atoms of each slab alone, for up to three pairs of endings. The values are those of the pair with the highest work of separation less the cost of its two cuts, which is the potential's less what the bare slabs gain in DFT. Band edges are those of the unstrained bulk crystals in HSE06, plus any spin–orbit shift from r²SCAN in VASP, lined up by the atoms' potentials in each slab's middle, and followed to the interface along any field there.", "check_against_measurements": {"summary": "The valence offsets were compared with published measurements on 103 pairs, whatever face was measured, and the conduction offsets on 40, many of them derived from measured gaps. They were 0.91 and 0.93 eV off (root mean square). Half of the valence offsets were within 0.38 eV, but 19 missed by over 1 eV, and the worst by 3.9 eV. Sorted afterwards, those with a face that is said to be made neutral by a partly filled plane, or with a warning of a field, did no better than predicting no change, and those with a gap of over 6 eV were about 1.2 eV off. The work and the dipole are unchecked. About a fifth of the library was added after this comparison: most of its magnets, ordered alloys and semimetals, every crystal of over 24 atoms, and those with Pr, Nd or a noble gas.", "properties": {"valence offset": {"bar": "missed, with a mean error in a change of 0.92 eV, against a bar of 0.35 and 1.76 for predicting no change", "least_change_taken_as_resolved": "0.95 eV"}, "conduction offset": {"bar": "missed, with a mean error in a change of 0.70 eV, against a bar of 0.35 and 1.42 for predicting no change", "least_change_taken_as_resolved": "0.95 eV"}}}, "known_limit": "Our DFT code often warns that a k-mesh, which is shifted off Γ, lacks the crystal's symmetry. For 107 bulk crystals with that warning, the HSE06 gaps were within 0.1 eV of VASP's. Its effect on the slabs is untested.", "warnings": ["Nothing tests how far the two crystals would react in time, or whether this interface could be grown. Other faces, endings or oxygen contents can give very different values."], "caution": "Some of these results are doubtful; see the notes after them.", "substrate": {"formula": "BaCu2O2", "space_group": "I4_1/amd", "lattice_lengths_A": [5.693, 5.693, 10.027], "face": "(001)", "cells_in_the_ending": 1, "outer_planes_before_relaxing": "Cu, BaO₂ at 1.3 Å, Cu₂ at 2.5 Å (the cut goes through a plane of Cu₂, and leaves it partly filled, with Cu)", "on_the_relaxed_bare_face": "each element's outermost atom lies at a depth of 0.0 Å for Ba, 0.7 Å for O and 0.9 Å for Cu", "hse06_gap_eV": 2.58, "r2scan_rvv10_gap_without_spin_orbit_coupling_eV": 1.58, "spin_orbit_coupling_included": true, "bare_ionisation_energy_eV": 2.88, "bare_electron_affinity_eV": 0.3}, "film": {"formula": "IrP3", "space_group": "Im-3", "lattice_lengths_A": [8.019, 8.019, 8.019], "face": "(100)", "cells_in_the_ending": 1, "outer_planes_before_relaxing": "P₂, P₄ at 1.1 Å, Ir₄ at 2.0 Å, P₄ at 2.9 Å (the cut goes through a plane of P₄, and leaves it partly filled, with P₂)", "on_the_relaxed_bare_face": "each element's outermost atom lies at a depth of 0.0 Å for P and 1.4 Å for Ir", "note": "The lattice lengths are the unstrained crystal's, and the bare levels the strained film's.", "hse06_gap_eV": 0.7, "r2scan_rvv10_gap_without_spin_orbit_coupling_eV": 0.28, "spin_orbit_coupling_included": true, "bare_ionisation_energy_eV": 4.95, "bare_electron_affinity_eV": 4.26}, "fit": "1 cell of IrP₃(100) on 2 of BaCu₂O₂(001), with [010] along [110], in 64.8 Å² and 176 atoms; the film is strained by +0.4% and +0.4% in the plane and −0.2% along its normal", "values": {"valence_offset_eV": 1.14, "conduction_offset_eV": -0.75, "work_of_separation_J_per_m2": 1.62, "shortest_distance_across_A": 1.59, "interface_dipole_eV": 3.21, "alignment": "straddling (type I), with the lower conduction edge in IrP₃ and the higher valence edge in IrP₃"}, "standard_errors": {}, "definitions": {"valence_offset_eV": "The film's valence edge less the substrate's.", "conduction_offset_eV": "The film's conduction edge less the substrate's.", "work_of_separation_J_per_m2": "The energy to part the interface into two relaxed slabs, with the film still strained.", "shortest_distance_across_A": "The shortest distance between an atom of the substrate and one of the film.", "interface_dipole_eV": "How far joining raises the film's levels against the substrate's, from where a common vacuum level puts them."}, "search": ["the learned potential PET-MAD, with D3's dispersion, relaxed 32 placings, and has a work of separation of 1.61 J/m² for this one", "BaCu₂O₂ ends, before relaxing and in one cell of its face, in Cu, BaO₂ at 1.3 Å, Cu₂ at 2.5 Å (the cut goes through a plane of Cu₂, and leaves it partly filled, with Cu)", "IrP₃ ends, before relaxing and in one cell of its face, in P₂, P₄ at 1.1 Å, Ir₄ at 2.0 Å, P₄ at 2.9 Å (the cut goes through a plane of P₄, and leaves it partly filled, with P₂)"], "other_endings": [], "bonding": "shortest distance across 1.59 Å (P–O, the film's atom first); contacts within 1.17 times their covalent radii and 0.7 Å of both atoms' shortest: P–O 1.5 per nm² at 1.59 Å, P–Cu 3.1 per nm² at 2.17–2.20 Å, Ir–Cu 3.1 per nm² at 2.69–2.70 Å, P–Ba 3.1 per nm² at 3.24–3.25 Å, Ir–Ba 3.1 per nm² at 3.66–3.78 Å", "structure": {"cell_A": [[5.693, 5.693, 0.0], [-5.693, 5.693, 0.0], [0.0, 0.0, 56.0]], "symbols": "Cu O Ba O Cu Cu O Ba O Cu Cu O Ba O Cu Cu O Ba O Cu Cu O Ba O Cu Cu O Ba O Cu Cu O Ba O Cu Cu O Ba O Cu Cu O Ba O Cu Cu O Ba O Cu Cu O Ba O Cu Cu O Ba O Cu Cu O Ba O Cu Cu O Ba O Cu Cu O Ba O Cu Cu O Ba O Cu P P P P P P Ir Ir Ir Ir P P P P P P P P P P P P Ir Ir Ir Ir P P P P P P P P P P P P Ir Ir Ir Ir P P P P P P P P P P P P Ir Ir Ir Ir P P P P P P P P P P P P Ir Ir Ir Ir P P P P P P P P P P P P Ir Ir Ir Ir P P P P P P", "substrate_atoms": 80, "positions_from_the_learned_potential_A": [[-0.01, 1.82, 6.73], [5.66, 5.71, 6.7], [-2.85, 5.62, 6.66], [2.84, 2.89, 7.08], [-1.5, 8.59, 8.28], [1.48, 2.89, 8.27], [-0.01, 2.95, 9.34], [-0.01, 0.01, 9.3], [2.84, 5.7, 9.38], [2.84, 4.25, 10.53], [-2.85, 7.14, 10.54], [2.85, 2.85, 11.74], [0.0, 2.85, 11.84], [5.69, 5.69, 11.95], [-4.27, 5.69, 13.1], [-1.42, 5.69, 13.1], [-2.85, 5.69, 14.25], [2.85, 2.85, 14.35], [-0.0, 8.54, 14.45], [0.0, 1.42, 15.6], [-0.0, 4.27, 15.6], [0.0, 0.0, 16.75], [-2.85, 5.69, 16.86], [2.85, 2.85, 16.96], [-1.42, 8.54, 18.11], [1.42, 2.85, 18.11], [0.0, 2.85, 19.26], [0.0, 0.0, 19.36], [2.85, 5.69, 19.47], [2.88, 4.27, 20.64], [-2.82, 7.1, 20.65], [-2.78, 8.53, 21.79], [0.02, 2.87, 21.81], [0.03, 0.14, 21.84], [-4.23, 5.62, 22.93], [-1.58, 5.66, 23.16], [-3.03, 5.22, 24.21], [2.57, 2.98, 24.55], [0.7, 8.76, 24.88], [-0.28, 4.91, 25.33], [-0.01, 7.51, 6.73], [-0.04, 5.71, 6.7], [2.85, 5.62, 6.66], [-2.85, 2.89, 7.08], [-1.5, 2.9, 8.28], [1.48, 8.59, 8.27], [-0.01, 8.65, 9.34], [-0.01, 5.7, 9.3], [-2.85, 5.7, 9.38], [-2.85, 4.25, 10.53], [2.85, 7.14, 10.54], [-2.85, 2.85, 11.74], [0.0, 8.54, 11.84], [-0.0, 5.69, 11.95], [1.42, 5.69, 13.1], [4.27, 5.69, 13.1], [2.85, 5.69, 14.25], [2.85, 8.54, 14.35], [-0.0, 2.85, 14.45], [0.0, 7.12, 15.6], [-0.0, 9.96, 15.6], [0.0, 5.69, 16.75], [2.85, 5.69, 16.86], [2.85, 8.54, 16.96], [-1.42, 2.85, 18.11], [1.42, 8.54, 18.11], [0.0, 8.54, 19.26], [0.0, 5.69, 19.36], [-2.85, 5.69, 19.47], [-2.86, 4.27, 20.62], [2.84, 7.1, 20.63], [2.84, 8.53, 21.76], [0.05, 8.52, 22.02], [-0.19, 5.91, 21.96], [1.33, 5.69, 22.95], [4.17, 5.62, 22.76], [2.83, 5.52, 23.95], [-2.42, 2.47, 24.45], [0.11, 3.49, 24.2], [-4.5, 5.27, 25.49], [-0.82, 6.7, 49.33], [0.79, 8.31, 49.34], [-0.78, 2.58, 48.67], [0.75, 1.05, 48.66], [3.56, 5.38, 48.4], [2.11, 3.94, 48.41], [2.79, 7.53, 47.9], [-2.81, 7.47, 47.9], [0.02, 10.31, 47.9], [-0.04, 4.7, 47.89], [-3.63, 3.88, 47.07], [-2.08, 5.43, 47.07], [0.79, 6.7, 47.03], [-0.81, 8.31, 47.04], [-1.64, 1.77, 45.96], [1.62, 1.85, 45.96], [-0.06, 0.18, 45.96], [0.03, 3.44, 45.96], [-0.84, 8.33, 44.81], [0.82, 6.67, 44.81], [-2.07, 5.45, 44.74], [-3.65, 3.87, 44.74], [-2.85, 7.5, 43.94], [2.84, 7.5, 43.94], [-0.01, 4.66, 43.94], [-0.01, 10.35, 43.94], [2.05, 3.87, 43.11], [3.63, 5.45, 43.11], [0.82, 0.98, 43.06], [-0.84, 2.64, 43.06], [-1.63, 7.48, 41.94], [1.61, 7.53, 41.94], [-0.06, 5.89, 41.94], [0.04, 9.12, 41.94], [-0.84, 2.64, 40.82], [0.82, 0.98, 40.83], [3.63, 5.45, 40.77], [2.04, 3.87, 40.78], [2.84, 7.5, 39.94], [-2.85, 7.5, 39.94], [-0.01, 10.35, 39.94], [-0.01, 4.66, 39.94], [-3.65, 3.87, 39.11], [-2.06, 5.45, 39.11], [0.82, 6.67, 39.06], [-0.84, 8.34, 39.05], [-1.63, 1.78, 37.94], [1.61, 1.84, 37.94], [-0.06, 0.19, 37.94], [0.04, 3.43, 37.94], [-0.84, 8.33, 36.82], [0.82, 6.67, 36.82], [-2.07, 5.45, 36.77], [-3.65, 3.87, 36.77], [-2.85, 7.5, 35.94], [2.84, 7.5, 35.94], [-0.01, 4.66, 35.94], [-0.01, 10.35, 35.94], [2.05, 3.87, 35.11], [3.63, 5.45, 35.11], [0.82, 0.98, 35.05], [-0.84, 2.64, 35.05], [-1.63, 7.48, 33.94], [1.61, 7.53, 33.94], [-0.06, 5.89, 33.94], [0.04, 9.12, 33.94], [-0.84, 2.64, 32.82], [0.82, 0.98, 32.82], [3.63, 5.45, 32.77], [2.04, 3.87, 32.77], [2.84, 7.5, 31.94], [-2.85, 7.5, 31.94], [-0.01, 10.35, 31.94], [-0.01, 4.66, 31.94], [-3.65, 3.87, 31.14], [-2.07, 5.45, 31.15], [0.83, 6.67, 31.07], [-0.83, 8.34, 31.09], [-1.65, 1.76, 29.9], [1.61, 1.85, 29.93], [-0.06, 0.17, 29.9], [0.02, 3.44, 29.94], [-0.83, 8.32, 28.88], [0.8, 6.69, 28.86], [-2.08, 5.42, 28.84], [-3.63, 3.87, 28.82], [-2.81, 7.45, 28.01], [2.81, 7.53, 27.98], [-0.05, 4.68, 28.02], [0.03, 10.28, 27.93], [2.12, 3.95, 27.59], [3.57, 5.39, 27.41], [0.8, 1.04, 27.07], [-0.78, 2.6, 27.17], [0.62, 8.36, 26.42], [-0.94, 6.71, 26.41]], "relaxed_positions_A": [[-0.01, 1.82, 6.73], [5.66, 5.71, 6.7], [-2.85, 5.62, 6.66], [2.84, 2.89, 7.08], [-1.5, 8.59, 8.28], [1.48, 2.89, 8.27], [-0.01, 2.95, 9.34], [-0.01, 0.01, 9.3], [2.84, 5.7, 9.38], [2.84, 4.25, 10.53], [-2.85, 7.14, 10.54], [2.85, 2.85, 11.74], [0.0, 2.85, 11.84], [5.69, 5.69, 11.95], [-4.27, 5.69, 13.1], [-1.42, 5.69, 13.1], [-2.85, 5.69, 14.25], [2.85, 2.85, 14.35], [0.0, 8.54, 14.45], [0.0, 1.42, 15.6], [0.0, 4.27, 15.6], [0.0, 0.0, 16.75], [-2.85, 5.69, 16.86], [2.85, 2.85, 16.96], [-1.42, 8.54, 18.11], [1.42, 2.85, 18.11], [0.0, 2.85, 19.26], [0.0, 0.0, 19.36], [2.85, 5.69, 19.47], [2.86, 4.28, 20.65], [-2.83, 7.11, 20.64], [-2.82, 8.54, 21.8], [0.02, 2.89, 21.79], [0.02, 0.1, 21.85], [-4.32, 5.65, 23.03], [-1.65, 5.69, 23.12], [-3.06, 5.36, 24.28], [2.54, 3.02, 24.48], [0.82, 8.84, 24.97], [-0.29, 4.97, 25.39], [-0.01, 7.51, 6.73], [-0.04, 5.71, 6.7], [2.85, 5.62, 6.66], [-2.85, 2.89, 7.08], [-1.5, 2.9, 8.28], [1.48, 8.59, 8.27], [-0.01, 8.65, 9.34], [-0.01, 5.7, 9.3], [-2.85, 5.7, 9.38], [-2.85, 4.25, 10.53], [2.85, 7.14, 10.54], [-2.85, 2.85, 11.74], [0.0, 8.54, 11.84], [0.0, 5.69, 11.95], [1.42, 5.69, 13.1], [4.27, 5.69, 13.1], [2.85, 5.69, 14.25], [2.85, 8.54, 14.35], [0.0, 2.85, 14.45], [0.0, 7.12, 15.6], [0.0, 9.96, 15.6], [0.0, 5.69, 16.75], [2.85, 5.69, 16.86], [2.85, 8.54, 16.96], [-1.42, 2.85, 18.11], [1.42, 8.54, 18.11], [0.0, 8.54, 19.26], [0.0, 5.69, 19.36], [-2.85, 5.69, 19.47], [-2.85, 4.28, 20.63], [2.84, 7.11, 20.63], [2.84, 8.54, 21.77], [0.04, 8.52, 21.96], [-0.23, 5.88, 21.95], [1.3, 5.72, 22.94], [4.17, 5.62, 22.79], [2.8, 5.58, 23.96], [-2.39, 2.5, 24.4], [0.07, 3.57, 24.23], [-4.54, 5.18, 25.55], [-0.8, 6.64, 49.36], [0.81, 8.25, 49.36], [-0.76, 2.51, 48.7], [0.76, 0.99, 48.68], [3.57, 5.32, 48.43], [2.12, 3.87, 48.43], [2.8, 7.47, 47.92], [-2.8, 7.41, 47.92], [0.03, 10.25, 47.92], [-0.03, 4.64, 47.92], [-3.62, 3.82, 47.1], [-2.07, 5.37, 47.09], [0.81, 6.64, 47.06], [-0.8, 8.24, 47.06], [-1.63, 1.71, 45.99], [1.63, 1.79, 45.98], [-0.04, 0.12, 45.98], [0.04, 3.38, 45.98], [-0.83, 8.27, 44.83], [0.83, 6.61, 44.83], [-2.05, 5.39, 44.77], [-3.63, 3.8, 44.77], [-2.84, 7.44, 43.97], [2.85, 7.44, 43.97], [0.0, 4.59, 43.97], [0.0, 10.29, 43.97], [2.06, 3.8, 43.14], [3.64, 5.38, 43.14], [0.83, 0.92, 43.08], [-0.83, 2.58, 43.08], [-1.62, 7.41, 41.97], [1.62, 7.47, 41.97], [-0.04, 5.82, 41.97], [0.05, 9.06, 41.97], [-0.82, 2.58, 40.85], [0.83, 0.92, 40.85], [3.64, 5.38, 40.8], [2.06, 3.8, 40.8], [2.85, 7.44, 39.97], [-2.84, 7.44, 39.97], [0.0, 10.29, 39.97], [0.0, 4.59, 39.97], [-3.63, 3.8, 39.14], [-2.05, 5.38, 39.14], [0.83, 6.61, 39.08], [-0.83, 8.28, 39.08], [-1.62, 1.72, 37.97], [1.62, 1.78, 37.97], [-0.04, 0.13, 37.97], [0.05, 3.37, 37.97], [-0.82, 8.27, 36.85], [0.83, 6.61, 36.85], [-2.05, 5.38, 36.8], [-3.64, 3.8, 36.8], [-2.84, 7.44, 35.97], [2.85, 7.44, 35.96], [0.0, 4.59, 35.97], [0.0, 10.29, 35.96], [2.06, 3.8, 35.13], [3.64, 5.38, 35.13], [0.83, 0.92, 35.08], [-0.83, 2.58, 35.08], [-1.62, 7.41, 33.96], [1.62, 7.47, 33.96], [-0.04, 5.82, 33.96], [0.05, 9.06, 33.96], [-0.82, 2.58, 32.85], [0.83, 0.92, 32.85], [3.64, 5.38, 32.79], [2.06, 3.8, 32.8], [2.85, 7.44, 31.96], [-2.84, 7.44, 31.96], [0.0, 10.29, 31.96], [0.0, 4.59, 31.96], [-3.63, 3.8, 31.16], [-2.05, 5.38, 31.16], [0.83, 6.61, 31.08], [-0.82, 8.27, 31.1], [-1.63, 1.7, 29.93], [1.63, 1.77, 29.96], [-0.03, 0.12, 29.93], [0.03, 3.36, 29.97], [-0.81, 8.24, 28.87], [0.81, 6.62, 28.83], [-2.04, 5.37, 28.83], [-3.61, 3.81, 28.84], [-2.79, 7.41, 28.0], [2.8, 7.48, 27.96], [-0.01, 4.58, 28.03], [0.06, 10.21, 27.93], [2.16, 3.89, 27.59], [3.58, 5.32, 27.41], [0.82, 0.99, 27.12], [-0.72, 2.5, 27.18], [0.67, 8.33, 26.46], [-1.0, 6.83, 26.27]], "largest_force_eV_per_A": 0.028}, "notes_on_the_results": {"warnings": ["BaCu₂O₂'s bare levels, and so the dipole, are those of its partly filled plane, and may be far from a real surface's. So may the line-up, where the crystals hardly bond.", "Alone, the slab of IrP₃ has states deep in its gap, as a face that isn't fully reconstructed does. Its bare levels, the dipole and the work may therefore be far from a real surface's, and so may the line-up where the crystals hardly bond.", "The joined cell has next to no gap in r²SCAN, so the offsets depend on how the states there are filled.", "The joined cell has rearranged, moving an atom of Cu in BaCu₂O₂ by 1.5 Å and an atom of P in IrP₃ by 1.4 Å, and another search could end elsewhere.", "Alone, the slab of BaCu₂O₂ has rearranged, moving an atom of Cu by 2.5 Å. Its bare levels are that slab's, and the work is measured against it.", "Alone, the slab of IrP₃ has rearranged, moving an atom of P by 1.3 Å, much as in the joined cell. Its bare levels are that slab's, and the work is measured against it."]}, "run_times": ["structure search with the learned potential PET-MAD and D3 (176 atoms): 390 s on 16 vCPUs (AMD EPYC).", "r²SCAN+rVV10 potentials and edges of a bulk crystal in our DFT code, 2 runs (10 to 16 atoms): 5 to 6 s each on 16 vCPUs (AMD EPYC).", "HSE06 band edges of a bulk crystal in our DFT code, 2 runs (10 to 16 atoms): 7 to 12 s each on 16 vCPUs (AMD EPYC).", "r²SCAN+rVV10 relaxation of a slab in our DFT code, 3 runs (80 to 176 atoms): 116 to 743 s each on 16 vCPUs (Intel Xeon).", "r²SCAN+rVV10 single point of a slab in our DFT code, 3 runs (80 to 176 atoms): 151 to 686 s each on 16 vCPUs (Intel Xeon)."]}